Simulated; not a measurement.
{"formula": "Ba4YPt3O12", "space_group": "C2/m", "property": "orbital make-up of the electronic states", "method": {"name": "r²SCAN, with Löwdin's projections of the states", "program": "our DFT code", "known_error": "In our tests on 61 crystals, our DFT code and VASP agreed within 0.05 eV on a centre and 1 point on a share nine times in ten, but another choice of orbitals often changes a share by 10 to 60% of itself, and typically moves a centre by 0.1 eV, or by 0.3 for an early metal's d and 0.7 for a metal's p."}, "notes": ["Our DFT code projects the states on free atoms' orbitals, made orthogonal by Löwdin's method, and our own script averages over energy, so counts and shares are approximate.", "A shell's centre is the mean energy of the middle 80% of its filled states, over all its element's atoms, and its marks are the means around their 10% and 90% points. Its count includes its share of the bonds, so a formally empty shell has one too.", "What a shell has below the lowest energy that is counted, as in the 2s bands of N, O and F, is left out, so its count can be short.", "Energies are from the Fermi level, and states are counted down to −12 eV, or −17 for Ba 5p. A shell may have gaps between its marks, so its centre is a mean and needn't be a level. Weight in a distant band can pull a mark far out, and the centre too.", "Densities of states are of both spins, and are converged to about 5%, except beside narrow peaks and in dips. Those at the Fermi level are averaged over about 0.1 eV, so beside a steep edge they take in its tail.", "The rest of the states lies in shells that aren't named, such as most elements' outer s, or in no orbital, as between the atoms. Most metals' empty p shells aren't projected on, so their neighbours' counts and shares take in part of that weight.", "The empty d shell of Ba is projected on for the shares, and not for the counts.", "The d shells of Ba and Y are wide enough to take in part of the neighbours' states, so their weight in the filled states and at the Fermi level can be too high.", "These states are calculated without spin–orbit coupling, which would split Ba 5p and Pt 5d.", "The remaining notes are on the crystal's structure and ground state.", "Without a U, r²SCAN can turn an insulating oxide or halide with moments into a metal.", "r²SCAN can give a metal moments that are too large, or that the real one lacks, and can choose the wrong order."], "caution": "The crystal's structure or ground state is in some doubt; see the notes after the results.", "values": {"filled_shells": {"Ba 5p": {"electrons_per_atom": 5.9, "centre_eV": -11.55, "lower_mark_eV": -11.9, "upper_mark_eV": -10.7}, "Y 4d": {"electrons_per_atom": 1.4, "centre_eV": -3.18, "lower_mark_eV": -7.2, "upper_mark_eV": -1.0}, "Pt 5d": {"electrons_per_atom": 7.5, "centre_eV": -4.04, "lower_mark_eV": -6.4, "upper_mark_eV": -0.3}, "O 2p": {"electrons_per_atom": 5.0, "centre_eV": -2.97, "lower_mark_eV": -6.0, "upper_mark_eV": -0.8}}, "states_at_the_fermi_level_per_eV_per_atom": 0.4, "mean_states_per_eV_per_atom_in_ranges_from_the_fermi_level": {"−1.5 to 0 eV": 0.67, "−0.3 to 0 eV": 0.9, "0 to 0.3 eV": 0.17, "0 to 1.5 eV": 0.034}, "shares_at_the_fermi_level_percent": {"O 2p": 56, "Pt 5d": 38, "Ba 5d": 3, "the rest": 2}, "states_at_the_fermi_level_per_eV_per_atom_of_its_element": {"Ba 5d": 0.059, "Y 4d": 0.022, "Pt 5d": 1.02, "O 2p": 0.38}}, "structure": {"cell": {"a": 10.168, "b": 5.848, "c": 11.058, "beta": 113.29}, "sites": [["Ba", "4i", 0.1308, 0, 0.3726], ["Ba", "4i", 0.2759, 0, 0.8643], ["Y", "2a", 0, 0, 0], ["Pt", "2d", 0, 0.5, 0.5], ["Pt", "4i", 0.4314, 0, 0.2336], ["O", "4i", 0.2361, 0, 0.0958], ["O", "4i", 0.3768, 0, 0.6061], ["O", "8j", 0.0101, 0.2581, 0.8594], ["O", "8j", 0.1128, 0.2773, 0.6452]], "relaxed_in": "r²SCAN", "starting_structure": "a guess, made by putting other elements into another crystal's structure, and relaxing or resizing it with learned potentials"}, "ground_state": {"method": "r²SCAN", "program": "our DFT code", "energy_above_hull_meV_per_atom": 7, "magnetic_order": "ferromagnetic", "kind_of_order_is_decided_in_this_method": false}, "notes_on_the_results": {"notes": ["Within 1.5 eV of the Fermi level the density of states, per eV and atom and averaged over about 0.1 eV, is highest (1.00) at −0.25 eV. It stays above half of that from −0.53 to −0.03 eV. Within 1.5 eV of the Fermi level it is lowest (0.000) at +1.40 eV.", "The remaining notes are on the crystal's structure and ground state.", "The magnetic order is undecided, since a rougher run with opposed spins, which are slight within the atomic spheres, ended near or below parallel spins and wasn't followed up.", "The ground state's Fermi level lies about 0.2 eV below a gap of about 2.3 eV, with 1 hole between them for every 20 atoms. A functional without exact exchange, or a high symmetry, can spread out a carrier that the real crystal traps."]}, "run_times": {"this_property": ["Our DFT code, r²SCAN single point with density of states, 2 runs (20 atoms, 7×7×7 k-mesh, 14×14×14 k-mesh for the density of states, spin-polarised): 4.6 to 6.7 min each on 16 vCPUs (AMD EPYC).", "Of these, the runs added for the analysis of the shells (methods run: r²SCAN) used 1.8 vCPU-hours.", "Of these, the runs added for the analysis of the Fermi level (methods run: r²SCAN) used 74 vCPU-minutes.", "A calculation may also rest on runs that weren't added for it."]}}